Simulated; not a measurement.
{"material": "Pnma MoO₃(100) on Fm-3m RbI(110)", "family": "junctions of semiconductors and insulators", "design": {"substrate": "RbI", "film": "MoO3", "fit": 1}, "method": "One abrupt interface between two stoichiometric slabs in vacuum, at 0 K, with the film strained to the substrate. Indices are on the axes of each space group's standard setting. Each crystal was relaxed beforehand in r²SCAN+rVV10 in VASP. The learned potential PET-MAD ranked its faces and endings, and with D3 chose the arrangement, and but for magnetic metals and some other magnets set the film's thinning and inner displacements and each slab's far face, which DFT holds as they are. r²SCAN+rVV10 in our DFT code (PAW, 480 eV, dipole correction) relaxed up to 6 Å on each side of the interface, and the same atoms of each slab alone, for up to three pairs of endings. The values are those of the pair with the highest work of separation less the cost of its two cuts, which is the potential's less what the bare slabs gain in DFT. Band edges are those of the unstrained bulk crystals in HSE06, plus any spin–orbit shift from r²SCAN in VASP, lined up by the atoms' potentials in each slab's middle, and followed to the interface along any field there.", "check_against_measurements": {"summary": "The valence offsets were compared with published measurements on 103 pairs, whatever face was measured, and the conduction offsets on 40, many of them derived from measured gaps. They were 0.91 and 0.93 eV off (root mean square). Half of the valence offsets were within 0.38 eV, but 19 missed by over 1 eV, and the worst by 3.9 eV. Sorted afterwards, those with a face that is said to be made neutral by a partly filled plane, or with a warning of a field, did no better than predicting no change, and those with a gap of over 6 eV were about 1.2 eV off. The work and the dipole are unchecked. About a fifth of the library was added after this comparison: most of its magnets, ordered alloys and semimetals, every crystal of over 24 atoms, and those with Pr, Nd or a noble gas.", "properties": {"valence offset": {"bar": "missed, with a mean error in a change of 0.92 eV, against a bar of 0.35 and 1.76 for predicting no change", "least_change_taken_as_resolved": "0.95 eV"}, "conduction offset": {"bar": "missed, with a mean error in a change of 0.70 eV, against a bar of 0.35 and 1.42 for predicting no change", "least_change_taken_as_resolved": "0.95 eV"}}}, "known_limit": "Our DFT code often warns that a k-mesh, which is shifted off Γ, lacks the crystal's symmetry. For 107 bulk crystals with that warning, the HSE06 gaps were within 0.1 eV of VASP's. Its effect on the slabs is untested.", "warnings": ["Nothing tests how far the two crystals would react in time, or whether this interface could be grown. Other faces, endings or oxygen contents can give very different values."], "caution": "Some of these results are doubtful; see the notes after them.", "substrate": {"formula": "RbI", "space_group": "Fm-3m", "lattice_lengths_A": [7.315, 7.315, 7.315], "face": "(110)", "cells_in_the_ending": 1, "outer_planes_before_relaxing": "RbI, RbI at 2.6 Å", "on_the_relaxed_bare_face": "each element's outermost atom lies at a depth of 0.0 Å for I and 0.1 Å for Rb", "hse06_gap_eV": 4.61, "r2scan_rvv10_gap_without_spin_orbit_coupling_eV": 4.42, "spin_orbit_coupling_included": true, "bare_ionisation_energy_eV": 5.93, "bare_electron_affinity_eV": 1.32}, "film": {"formula": "MoO3", "space_group": "Pnma", "lattice_lengths_A": [13.616, 3.687, 3.901], "face": "(100)", "cells_in_the_ending": 1, "outer_planes_before_relaxing": "O, MoO at 1.8 Å, O at 2.2 Å", "on_the_relaxed_bare_face": "each element's outermost atom lies at a depth of 0.0 Å for O and 1.7 Å for Mo", "note": "The lattice lengths are the unstrained crystal's, and the bare levels the strained film's.", "hse06_gap_eV": 3.2, "r2scan_rvv10_gap_without_spin_orbit_coupling_eV": 2.25, "spin_orbit_coupling_included": true, "bare_ionisation_energy_eV": 9.52, "bare_electron_affinity_eV": 6.31}, "fit": "8 cells of MoO₃(100) on 3 of RbI(110), with [010] along [001], in 113.5 Å² and 234 atoms; the film is strained by −0.6% and −0.8% in the plane and +1.1% along its normal", "values": {"valence_offset_eV": -2.67, "conduction_offset_eV": -4.07, "work_of_separation_J_per_m2": 0.23, "shortest_distance_across_A": 2.92, "interface_dipole_eV": 0.92, "alignment": "staggered (type II), with the lower conduction edge in MoO₃ and the higher valence edge in RbI"}, "standard_errors": {}, "definitions": {"valence_offset_eV": "The film's valence edge less the substrate's.", "conduction_offset_eV": "The film's conduction edge less the substrate's.", "work_of_separation_J_per_m2": "The energy to part the interface into two relaxed slabs, with the film still strained.", "shortest_distance_across_A": "The shortest distance between an atom of the substrate and one of the film.", "interface_dipole_eV": "How far joining raises the film's levels against the substrate's, from where a common vacuum level puts them."}, "search": ["the learned potential PET-MAD, with D3's dispersion, relaxed 32 placings, and has a work of separation of 0.34 J/m² for this one", "RbI ends, before relaxing and in one cell of its face, in RbI, RbI at 2.6 Å", "MoO₃ ends, before relaxing and in one cell of its face, in O, MoO at 1.8 Å, O at 2.2 Å"], "other_endings": [], "bonding": "shortest distance across 2.92 Å (O–Rb, the film's atom first); contacts within 1.17 times their covalent radii and 0.7 Å of both atoms' shortest: O–Rb 5.3 per nm² at 2.92–3.07 Å", "structure": {"cell_A": [[0.0, 7.315, 0.0], [-15.518, 0.0, 0.0], [0.0, 0.0, 51.2]], "symbols": "Rb I Rb I Rb I Rb I Rb I Rb I Rb I Rb I Rb I Rb I Rb I Rb I Rb I Rb I Rb I Rb I Rb I Rb I Rb I Rb I Rb I O Mo O O O O Mo O O Mo O O O O Mo O O Mo O O O O Mo O O Mo O O O O Mo O O Mo O O O O Mo O O Mo O O O O Mo O O Mo O O O O Mo O O Mo O O O O Mo O O Mo O O O O Mo O O Mo O O O O Mo O O Mo O O O O Mo O O Mo O O O O Mo O O Mo O O O O Mo O O Mo O O O O Mo O O Mo O O O O Mo O O Mo O O O O Mo O O Mo O O O O Mo O O Mo O O O O Mo O O Mo O O O O Mo O O Mo O O O O Mo O O Mo O O O O Mo O O Mo O O O O Mo O O Mo O O O O Mo O O Mo O O O O Mo O", "substrate_atoms": 42, "positions_from_the_learned_potential_A": [[-5.17, 0.0, 6.73], [-10.34, 3.66, 6.66], [-7.76, 3.66, 9.18], [-7.76, 0.0, 9.17], [-10.35, 0.0, 11.81], [-5.17, 3.66, 11.81], [-7.76, 3.66, 14.39], [-7.76, 0.0, 14.39], [-10.35, 0.0, 16.98], [-10.35, 3.66, 16.98], [-7.64, 3.67, 19.71], [-7.71, 0.01, 19.49], [-10.34, 0.0, 22.07], [-10.34, 3.66, 21.86], [-15.52, 0.0, 6.73], [-5.17, 3.66, 6.66], [-2.58, 3.66, 9.18], [-2.59, 0.0, 9.17], [-5.17, 0.0, 11.81], [-0.0, 3.66, 11.81], [-2.59, 3.66, 14.39], [-2.59, 0.0, 14.39], [-5.17, 0.0, 16.98], [-5.17, 3.66, 16.98], [-2.59, 3.68, 19.57], [-2.58, 0.02, 19.48], [-5.12, 0.09, 22.22], [-4.96, 3.73, 22.1], [-10.34, 0.0, 6.73], [-15.52, 3.66, 6.66], [-12.93, 3.66, 9.18], [-12.93, 0.0, 9.17], [0.0, 0.0, 11.81], [-10.35, 3.66, 11.81], [-12.93, 3.66, 14.39], [-12.93, 0.0, 14.39], [0.0, 0.0, 16.98], [0.0, 3.66, 16.98], [-13.07, 3.65, 19.74], [-12.99, 7.31, 19.5], [-0.07, 7.31, 22.29], [-0.25, 3.66, 22.1], [-10.26, 3.71, 44.54], [-10.11, 3.71, 42.88], [-8.37, 3.72, 42.66], [-10.4, 5.54, 42.33], [-6.49, 3.72, 40.48], [-8.51, 5.54, 40.18], [-6.78, 5.54, 39.94], [-6.63, 5.55, 38.27], [-8.57, 3.72, 37.65], [-8.72, 3.7, 35.98], [-6.57, 3.68, 35.75], [-8.42, 5.52, 35.43], [-8.44, 3.7, 33.6], [-10.29, 5.56, 33.28], [-8.15, 5.52, 33.05], [-8.29, 5.5, 31.38], [-10.23, 3.67, 30.76], [-10.09, 3.67, 29.11], [-8.36, 3.67, 28.84], [-10.38, 5.48, 28.53], [-6.49, 3.69, 26.52], [-8.53, 5.5, 26.32], [-6.81, 5.51, 26.01], [-6.74, 5.65, 24.34], [-6.38, 3.71, 44.54], [-6.23, 3.71, 42.88], [-4.49, 3.72, 42.66], [-6.52, 5.54, 42.33], [-2.61, 3.72, 40.48], [-4.63, 5.54, 40.18], [-2.9, 5.54, 39.94], [-2.76, 5.55, 38.27], [-4.69, 3.72, 37.65], [-4.84, 3.7, 35.98], [-2.69, 3.68, 35.75], [-4.54, 5.52, 35.43], [-4.56, 3.7, 33.6], [-6.42, 5.56, 33.28], [-4.27, 5.52, 33.05], [-4.41, 5.5, 31.38], [-6.35, 3.67, 30.76], [-6.22, 3.67, 29.1], [-4.49, 3.66, 28.82], [-6.49, 5.5, 28.57], [-2.61, 3.67, 26.48], [-4.63, 5.5, 26.17], [-2.89, 5.51, 25.99], [-2.68, 5.67, 24.33], [-2.5, 3.71, 44.54], [-2.35, 3.71, 42.88], [-0.61, 3.72, 42.66], [-2.64, 5.54, 42.33], [-14.25, 3.72, 40.48], [-0.75, 5.54, 40.18], [-14.54, 5.54, 39.94], [-14.39, 5.55, 38.27], [-0.81, 3.72, 37.65], [-0.96, 3.7, 35.98], [-14.33, 3.68, 35.75], [-0.66, 5.52, 35.43], [-0.68, 3.7, 33.6], [-2.54, 5.56, 33.28], [-0.39, 5.52, 33.05], [-0.53, 5.5, 31.38], [-2.47, 3.67, 30.76], [-2.35, 3.67, 29.1], [-0.62, 3.67, 28.82], [-2.64, 5.49, 28.54], [-14.25, 3.67, 26.54], [-0.74, 5.51, 26.28], [-14.52, 5.52, 26.13], [-14.29, 5.72, 24.48], [-14.14, 3.71, 44.54], [-13.99, 3.71, 42.88], [-12.25, 3.72, 42.66], [-14.27, 5.54, 42.33], [-10.37, 3.72, 40.48], [-12.39, 5.54, 40.18], [-10.66, 5.54, 39.94], [-10.51, 5.55, 38.27], [-12.45, 3.72, 37.65], [-12.6, 3.7, 35.98], [-10.45, 3.68, 35.75], [-12.3, 5.52, 35.43], [-12.32, 3.7, 33.6], [-14.17, 5.56, 33.28], [-12.02, 5.52, 33.05], [-12.17, 5.5, 31.38], [-14.11, 3.67, 30.76], [-13.98, 3.67, 29.11], [-12.25, 3.67, 28.84], [-14.27, 5.49, 28.52], [-10.37, 3.67, 26.54], [-12.4, 5.5, 26.4], [-10.67, 5.52, 26.16], [-10.54, 5.74, 24.5], [-10.26, 0.06, 44.54], [-10.11, 0.05, 42.88], [-8.37, 0.06, 42.66], [-10.4, 1.89, 42.33], [-6.49, 0.06, 40.48], [-8.51, 1.89, 40.18], [-6.78, 1.89, 39.94], [-6.63, 1.89, 38.27], [-8.57, 0.06, 37.65], [-8.72, 0.05, 35.98], [-6.57, 0.02, 35.75], [-8.42, 1.87, 35.43], [-8.44, 0.05, 33.6], [-10.29, 1.9, 33.28], [-8.15, 1.86, 33.05], [-8.29, 1.84, 31.38], [-10.23, 0.01, 30.76], [-10.1, 0.01, 29.1], [-8.37, 0.02, 28.85], [-10.39, 1.86, 28.53], [-6.49, 7.31, 26.61], [-8.51, 1.84, 26.36], [-6.79, 1.83, 26.08], [-6.7, 1.69, 24.41], [-6.38, 0.06, 44.54], [-6.23, 0.05, 42.88], [-4.49, 0.06, 42.66], [-6.52, 1.89, 42.33], [-2.61, 0.06, 40.48], [-4.63, 1.89, 40.18], [-2.9, 1.89, 39.94], [-2.76, 1.89, 38.27], [-4.69, 0.06, 37.65], [-4.84, 0.05, 35.98], [-2.69, 0.02, 35.75], [-4.54, 1.87, 35.43], [-4.56, 0.05, 33.6], [-6.42, 1.9, 33.28], [-4.27, 1.86, 33.05], [-4.41, 1.84, 31.38], [-6.35, 0.01, 30.76], [-6.21, 0.01, 29.11], [-4.49, 0.02, 28.84], [-6.5, 1.84, 28.49], [-2.63, 0.01, 26.62], [-4.64, 1.84, 26.23], [-2.91, 1.82, 26.0], [-2.74, 1.67, 24.33], [-2.5, 0.06, 44.54], [-2.35, 0.05, 42.88], [-0.61, 0.06, 42.66], [-2.64, 1.89, 42.33], [-14.25, 0.06, 40.48], [-0.75, 1.89, 40.18], [-14.54, 1.89, 39.94], [-14.39, 1.89, 38.27], [-0.81, 0.06, 37.65], [-0.96, 0.05, 35.98], [-14.33, 0.02, 35.75], [-0.66, 1.87, 35.43], [-0.68, 0.05, 33.6], [-2.54, 1.9, 33.28], [-0.39, 1.86, 33.05], [-0.53, 1.84, 31.38], [-2.47, 0.01, 30.76], [-2.34, 0.01, 29.1], [-0.61, 0.01, 28.85], [-2.62, 1.85, 28.55], [-14.25, 0.01, 26.76], [-0.75, 1.82, 26.26], [-14.52, 1.81, 26.13], [-14.28, 1.61, 24.47], [-14.14, 0.06, 44.54], [-13.99, 0.05, 42.88], [-12.25, 0.06, 42.66], [-14.27, 1.89, 42.33], [-10.37, 0.06, 40.48], [-12.39, 1.89, 40.18], [-10.66, 1.89, 39.94], [-10.51, 1.89, 38.27], [-12.45, 0.06, 37.65], [-12.6, 0.05, 35.98], [-10.45, 0.02, 35.75], [-12.3, 1.87, 35.43], [-12.32, 0.05, 33.6], [-14.17, 1.9, 33.28], [-12.02, 1.86, 33.05], [-12.17, 1.84, 31.38], [-14.11, 0.01, 30.76], [-13.98, 0.01, 29.1], [-12.25, 0.01, 28.86], [-14.28, 1.85, 28.52], [-10.36, 0.01, 26.78], [-12.39, 1.83, 26.38], [-10.66, 1.81, 26.16], [-10.5, 1.59, 24.5]], "relaxed_positions_A": [[-5.17, 0.0, 6.73], [-10.34, 3.66, 6.66], [-7.76, 3.66, 9.18], [-7.76, 0.0, 9.17], [-10.35, 0.0, 11.81], [-5.17, 3.66, 11.81], [-7.76, 3.66, 14.39], [-7.76, 0.0, 14.39], [-10.35, 0.0, 16.98], [-10.35, 3.66, 16.98], [-7.61, 3.66, 19.63], [-7.64, 0.01, 19.63], [-10.32, 0.01, 22.0], [-10.32, 3.67, 21.88], [-15.52, 0.0, 6.73], [-5.17, 3.66, 6.66], [-2.58, 3.66, 9.18], [-2.59, 0.0, 9.17], [-5.17, 0.0, 11.81], [0.0, 3.66, 11.81], [-2.59, 3.66, 14.39], [-2.59, 0.0, 14.39], [-5.17, 0.0, 16.98], [-5.17, 3.66, 16.98], [-2.62, 3.66, 19.5], [-2.61, 0.01, 19.58], [-5.03, 0.01, 22.36], [-4.95, 3.67, 22.22], [-10.34, 0.0, 6.73], [-15.52, 3.66, 6.66], [-12.93, 3.66, 9.18], [-12.93, 0.0, 9.17], [0.0, 0.0, 11.81], [-10.35, 3.66, 11.81], [-12.93, 3.66, 14.39], [-12.93, 0.0, 14.39], [0.0, 0.0, 16.98], [0.0, 3.66, 16.98], [-13.06, 3.66, 19.63], [-13.04, 7.32, 19.63], [-0.17, 7.32, 22.26], [-0.29, 3.66, 22.16], [-10.27, 3.72, 44.44], [-10.12, 3.71, 42.78], [-8.38, 3.72, 42.56], [-10.41, 5.54, 42.22], [-6.5, 3.72, 40.38], [-8.52, 5.54, 40.08], [-6.79, 5.55, 39.84], [-6.64, 5.55, 38.17], [-8.58, 3.72, 37.55], [-8.73, 3.71, 35.88], [-6.58, 3.68, 35.65], [-8.43, 5.53, 35.33], [-8.45, 3.71, 33.5], [-10.3, 5.56, 33.18], [-8.16, 5.52, 32.95], [-8.3, 5.5, 31.28], [-10.24, 3.67, 30.66], [-10.09, 3.67, 29.0], [-8.35, 3.67, 28.76], [-10.38, 5.49, 28.46], [-6.48, 3.67, 26.53], [-8.51, 5.49, 26.32], [-6.77, 5.52, 26.07], [-6.66, 5.71, 24.4], [-6.39, 3.72, 44.44], [-6.24, 3.71, 42.78], [-4.5, 3.72, 42.56], [-6.53, 5.54, 42.22], [-2.62, 3.72, 40.38], [-4.64, 5.54, 40.08], [-2.91, 5.55, 39.84], [-2.77, 5.55, 38.17], [-4.7, 3.72, 37.55], [-4.85, 3.71, 35.88], [-2.7, 3.68, 35.65], [-4.55, 5.53, 35.33], [-4.57, 3.71, 33.5], [-6.43, 5.56, 33.18], [-4.28, 5.52, 32.95], [-4.42, 5.5, 31.28], [-6.36, 3.67, 30.66], [-6.21, 3.67, 29.0], [-4.47, 3.67, 28.75], [-6.49, 5.49, 28.44], [-2.61, 3.67, 26.5], [-4.63, 5.51, 26.25], [-2.88, 5.52, 26.03], [-2.73, 5.71, 24.37], [-2.51, 3.72, 44.44], [-2.36, 3.71, 42.78], [-0.62, 3.72, 42.56], [-2.65, 5.54, 42.22], [-14.26, 3.72, 40.38], [-0.76, 5.54, 40.08], [-14.55, 5.55, 39.84], [-14.4, 5.55, 38.17], [-0.82, 3.72, 37.55], [-0.97, 3.71, 35.88], [-14.34, 3.68, 35.65], [-0.67, 5.53, 35.33], [-0.69, 3.71, 33.5], [-2.55, 5.56, 33.18], [-0.4, 5.52, 32.95], [-0.54, 5.5, 31.28], [-2.48, 3.67, 30.66], [-2.34, 3.67, 29.0], [-0.6, 3.67, 28.75], [-2.62, 5.49, 28.44], [-14.25, 3.67, 26.54], [-0.75, 5.51, 26.25], [-14.52, 5.52, 26.07], [-14.32, 5.71, 24.42], [-14.15, 3.72, 44.44], [-14.0, 3.71, 42.78], [-12.26, 3.72, 42.56], [-14.28, 5.54, 42.22], [-10.38, 3.72, 40.38], [-12.4, 5.54, 40.08], [-10.67, 5.55, 39.84], [-10.52, 5.55, 38.17], [-12.46, 3.72, 37.55], [-12.61, 3.71, 35.88], [-10.46, 3.68, 35.65], [-12.31, 5.53, 35.33], [-12.33, 3.71, 33.5], [-14.18, 5.56, 33.18], [-12.03, 5.52, 32.95], [-12.18, 5.5, 31.28], [-14.12, 3.67, 30.66], [-13.97, 3.67, 29.0], [-12.24, 3.67, 28.76], [-14.26, 5.49, 28.45], [-10.37, 3.67, 26.55], [-12.39, 5.5, 26.32], [-10.65, 5.52, 26.1], [-10.5, 5.73, 24.44], [-10.27, 0.06, 44.44], [-10.12, 0.06, 42.78], [-8.38, 0.06, 42.56], [-10.41, 1.89, 42.22], [-6.5, 0.06, 40.38], [-8.52, 1.89, 40.08], [-6.79, 1.89, 39.84], [-6.64, 1.89, 38.17], [-8.58, 0.06, 37.55], [-8.73, 0.05, 35.88], [-6.58, 0.02, 35.65], [-8.43, 1.87, 35.33], [-8.45, 0.05, 33.5], [-10.3, 1.9, 33.18], [-8.16, 1.86, 32.95], [-8.3, 1.84, 31.28], [-10.24, 0.01, 30.66], [-10.08, 0.01, 29.0], [-8.35, 0.01, 28.78], [-10.38, 1.85, 28.46], [-6.49, 7.33, 26.68], [-8.51, 1.84, 26.31], [-6.77, 1.82, 26.07], [-6.66, 1.63, 24.4], [-6.39, 0.06, 44.44], [-6.24, 0.06, 42.78], [-4.5, 0.06, 42.56], [-6.53, 1.89, 42.22], [-2.62, 0.06, 40.38], [-4.64, 1.89, 40.08], [-2.91, 1.89, 39.84], [-2.77, 1.89, 38.17], [-4.7, 0.06, 37.55], [-4.85, 0.05, 35.88], [-2.7, 0.02, 35.65], [-4.55, 1.87, 35.33], [-4.57, 0.05, 33.5], [-6.43, 1.9, 33.18], [-4.28, 1.86, 32.95], [-4.42, 1.84, 31.28], [-6.36, 0.01, 30.66], [-6.21, 0.01, 29.0], [-4.47, 0.01, 28.77], [-6.49, 1.85, 28.44], [-2.61, 0.01, 26.66], [-4.63, 1.83, 26.25], [-2.88, 1.82, 26.03], [-2.74, 1.62, 24.37], [-2.51, 0.06, 44.44], [-2.36, 0.06, 42.78], [-0.62, 0.06, 42.56], [-2.65, 1.89, 42.22], [-14.26, 0.06, 40.38], [-0.76, 1.89, 40.08], [-14.55, 1.89, 39.84], [-14.4, 1.89, 38.17], [-0.82, 0.06, 37.55], [-0.97, 0.05, 35.88], [-14.34, 0.02, 35.65], [-0.67, 1.87, 35.33], [-0.69, 0.05, 33.5], [-2.55, 1.9, 33.18], [-0.4, 1.86, 32.95], [-0.54, 1.84, 31.28], [-2.48, 0.01, 30.66], [-2.33, 0.01, 29.0], [-0.6, 0.01, 28.77], [-2.62, 1.85, 28.44], [-14.25, 0.01, 26.7], [-0.75, 1.83, 26.25], [-14.52, 1.82, 26.07], [-14.31, 1.63, 24.42], [-14.15, 0.06, 44.44], [-14.0, 0.06, 42.78], [-12.26, 0.06, 42.56], [-14.28, 1.89, 42.22], [-10.38, 0.06, 40.38], [-12.4, 1.89, 40.08], [-10.67, 1.89, 39.84], [-10.52, 1.89, 38.17], [-12.46, 0.06, 37.55], [-12.61, 0.05, 35.88], [-10.46, 0.02, 35.65], [-12.31, 1.87, 35.33], [-12.33, 0.05, 33.5], [-14.18, 1.9, 33.18], [-12.03, 1.86, 32.95], [-12.18, 1.84, 31.28], [-14.12, 0.01, 30.66], [-13.97, 0.01, 29.0], [-12.24, 0.01, 28.78], [-14.26, 1.85, 28.45], [-10.36, 0.01, 26.71], [-12.39, 1.84, 26.33], [-10.65, 1.82, 26.1], [-10.5, 1.61, 24.44]], "largest_force_eV_per_A": 0.079}, "notes_on_the_results": {"warnings": ["The slab of RbI carries a field, by which its levels are put 0.16 eV higher at the interface than in its middle. The values are less sure for that.", "The joined cell has next to no gap in r²SCAN, so the offsets depend on how the states there are filled."]}, "run_times": ["structure search with the learned potential PET-MAD and D3 (234 atoms): 776 s on 16 vCPUs (AMD EPYC).", "r²SCAN+rVV10 potentials and edges of a bulk crystal in our DFT code, 2 runs (2 to 16 atoms): 3 to 6 s each on 16 vCPUs (AMD EPYC).", "HSE06 band edges of a bulk crystal in our DFT code, 2 runs (2 to 16 atoms): 5 to 13 s each on 16 vCPUs (AMD EPYC, Intel Xeon).", "r²SCAN+rVV10 relaxation of a slab in our DFT code, 3 runs (42 to 234 atoms): 38 to 1,520 s each on 16 vCPUs (AMD EPYC).", "r²SCAN+rVV10 single point of a slab in our DFT code (234 atoms): 178 s on 60 vCPUs (Intel Xeon).", "r²SCAN+rVV10 single point of a slab in our DFT code, 2 runs (42 to 192 atoms): 46 to 203 s each on 16 vCPUs (AMD EPYC, Intel Xeon)."]}